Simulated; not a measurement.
{"series": "Diffusion of Co along interfaces of Mo (bcc)", "what_changes": "the liner or cap", "about": "These values are gathered from the members' own records, and the series may have further members that aren't given here. A pair of members is compared in the methods that have both. The methods disagree on it if two put it in opposite orders, each by more than any stated margin, and it's otherwise too close to tell if one is within that margin. Signs are counted likewise. A percentage is null where the mean size is within the margin. Agreement between methods doesn't show that they're right.", "quantities": [{"quantity": "activation energy in the easiest direction, in eV", "methods_and_checks": ["r²SCAN forms and saddles in the DFT code, from a learned potential's search, with the other methods as single points on those structures, scaled to their own lattices. They're at 0 K, with one defect in a small periodic cell. Each activation energy counts from the lowest state in its own cell, so an interface that binds the mover can have a higher one than the crystal and still carry more. H, B, C, N and O were made to travel only as interstitials. Guests weren't tried inside the liner or cap. This sort missed its lab check, of activation energies along wires' interfaces. Differences between liners or caps were off by 0.39 eV, or 128% of their measured size. Real liners and caps are often amorphous, and ours are crystals."], "members": [{"member": "coincidence interface of Mo(001) with TiN(001)", "r²SCAN": 3.93, "PBEsol": 3.78, "RPBE": 3.72}, {"member": "coincidence interface of Mo(110) with Si-terminated 3C-SiC(111)", "r²SCAN": 1.79, "PBEsol": 1.73, "RPBE": 1.59}, {"member": "coincidence interface of Mo(110) with Ta-terminated WC-type TaN(0001)", "r²SCAN": 4.19, "PBEsol": 3.95, "RPBE": 3.72}, {"member": "coincidence interface of Mo(110) with Ti-terminated TiN(111)", "r²SCAN": 3.87, "PBEsol": 3.45, "RPBE": 3.46}], "agreement": {"margin": 0.05, "PBEsol against r²SCAN": {"on_each_member's_sign": {"agree": 4, "disagree": 0}, "on_each_pair's_order": {"agree": 6, "disagree": 0}, "mean_difference": -0.218, "mean_absolute_difference_as_percent_of_the_mean_size": 6.3, "mean_absolute_difference_in_changes_between_members_as_percent_of_their_mean_size": 16.1}, "RPBE against r²SCAN": {"on_each_member's_sign": {"agree": 4, "disagree": 0}, "on_each_pair's_order": {"agree": 5, "disagree": 0, "too_close_to_tell": 1}, "mean_difference": -0.323, "mean_absolute_difference_as_percent_of_the_mean_size": 9.4, "mean_absolute_difference_in_changes_between_members_as_percent_of_their_mean_size": 13.9}}}]}